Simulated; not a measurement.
{"reaction": "RuOF4 + CO → RuF4 + CO2", "what": "Abstraction in the gas: CO takes O from Ru.", "about": "One reaction of two uncharged molecules in the gas. The first is a precursor for atomic layer or chemical vapour deposition, a fragment of one or the product of its earlier exchanges, and the other a co-reactant, etchant, by-product or radical that it may meet. Such reactions run where doses overlap, and are only analogues of those on a surface. The reaction was listed by rule, so the same pair may react faster in another way, and its molecules may never have been made. Each is taken as a monomer, though some, such as BH3 and many of Al's, dimerise. Formulas show which atoms are joined, and no multiple bonds.", "method": {"program": "PySCF 2.15.1, in Gaussian basis sets with density fitting. Elements beyond Kr have scalar-relativistic core potentials, and lighter ones no relativity.", "search": "The learned potential OrbMol-v2 searched each molecule's shapes, conformers and spins. It sought the path from random guesses with the bonds half made, and by drawing the free molecules together, and followed each saddle down on both sides. Isomers of one complex are taken to interconvert freely.", "structures": "The lowest few forms of each molecule and the lowest path's saddles were relaxed in ωB97X-D3(BJ), in def2-TZVP with def2-SVP on C and H. So were that path's intermediates, and the reactants' complex and the deepest one where the potential binds them by over 34 kJ/mol, in one whole spin. That functional also gave the harmonic vibrations (by finite differences), the dipoles, the Mayer bond orders and the Hirshfeld charges, whose free atoms are spherical, spin-restricted Hartree–Fock ones.", "energies": "Single points on those structures in def2-TZVPD, with no counterpoise correction. ωB97M-V is the main method, and each molecule has the spin that is lowest in it. Open shells are unrestricted, and so is a singlet saddle, pair's complex or molecule with a partly filled d shell, where ωB97X-D3(BJ) finds that lower. Those states were tested for stability only in that functional, from which the others start. The d⁰ molecules of Cr, Ru and Os were tested too, unless a doubt says otherwise, but are taken as open shells only where all four functionals prefer that by 8 kJ/mol or more, since exact exchange favours it. Other singlet molecules are restricted and untested. r²SCAN has no exact exchange, and usually puts barriers too low. Spin–orbit coupling is left out, but for the levels of free O, OH and halogen atoms, which are from separate first-order PBE0 runs in our DFT code.", "CCSD(T)": "On restricted Hartree–Fock orbitals with a frozen core, in def2-TZVPP, plus MP2's change on going to def2-QZVPP. It isn't extrapolated to a complete basis. Transition metals' outer s and p shells, and the d shells of Ga to Br and In to I, are correlated in these valence bases with no counterpoise correction, which overbinds their saddles and complexes (by up to 26 kJ/mol, or 39%, in a few tests in MP2).", "thermal_terms": "Ideal gases at 1 bar, of rigid rotors with unscaled harmonic vibrations, each in one conformer. The entropy of modes under about 100 cm⁻¹ is damped by Grimme's formula. All the methods share these terms."}, "known_errors": ["Against measurements on small molecules, ωB97M-V missed three of our five marks. Its reaction enthalpies are off by 7 kJ/mol on average (8%) in 27 cases with no transition metal, which passed, and by 20 (24%) in 14 with one, which missed. Its 16 rates of abstraction are off threefold on average, which passed. Its 12 other rates are off twentyfold, and their changes between like cases by 106%, which missed. The worst are its only two of transition metals: Ti(NMe2)4 with NH3 is ten million times too slow, for no known reason, and Fe(CO)4 with H2, which changes spin, 20,000 times too fast. Its 20 activation energies are off by 7 kJ/mol (42%), which missed. In that order CCSD(T), which lacks that Ti case, is off by 6%, 16%, elevenfold, eightfold and 21%. Four more cases have no calculated rate. Nearly all the rates are of silanes and germanes, and none is of Mo, W, Ru, Rh or Ir, nor of an exchange between centres, a silylation, an addition to an oxo or a transfer of O.", "In 47 random cases with a rate, most of them small, a separate search from other random starts gave one over ten times higher in 1 (2%), by 300,000 times, and over ten times lower in 2.", "DFT refines only the potential's lowest saddle for a stage, unless that fails. "], "molecules": {"RuOF4": {"spin": "singlet", "other_spins_over_it_kJ_mol": {"triplet": {"ωB97M-V": 39.7, "PW6B95-D3(BJ)": 29.9, "PBE0-D3(BJ)": 22.1, "r²SCAN-D4": 12.0}}, "reacting_bonds": ["Ru–O 1.58 Å, order 1.95"], "charges_e": ["Ru +1.00"], "dipole_D": 2.36, "symmetry_number": 4}, "CO": {"spin": "singlet", "dipole_D": 0.09, "symmetry_number": 1}, "RuF4": {"spin": "quintet", "charges_e": ["Ru +0.99"], "dipole_D": 0.0, "symmetry_number": 4}, "CO2": {"spin": "singlet", "reacting_bonds": ["C–O 1.16 Å, order 2.11"], "charges_e": ["C +0.35"], "dipole_D": 0.0, "symmetry_number": 2}}, "reaction_enthalpy_at_298_K_kJ_mol": {"ωB97M-V": -230.7, "PW6B95-D3(BJ)": -232.4, "PBE0-D3(BJ)": -251.1, "r²SCAN-D4": -208.8, "CCSD(T)": -189.6, "range": "61.5 kJ/mol, 28% of their mean size", "signs": "agree"}, "of_which_zero_point_kJ_mol": 4.5, "reaction_entropy_at_298_K_J_mol_K": 21.9, "ωB97M-V_reaction_free_energy_at_1_bar_kJ_mol": {"100 °C": -238.7, "200 °C": -240.7, "300 °C": -242.5, "400 °C": -244.3}, "paths": [{"whole_spin": "singlet", "tries": 240, "path": "The lowest found, which DFT didn't confirm whole, so it has no rate. A lower one may exist.", "stages": [{"no_saddle_in_DFT": "The potential has one between the reactants' complex and the products' complex. DFT converged one from it, but its descents didn't reach those minima.", "electronic_energy_of_the_potentials_saddle_over_the_free_reactants_kJ_mol": {"ωB97M-V": 128.4, "PW6B95-D3(BJ)": 109.0, "PBE0-D3(BJ)": 100.4, "r²SCAN-D4": 83.7, "range": "44.7 kJ/mol, 42% of their mean size", "signs": "agree"}}], "lowest_complexes_found": [{"what": "the products' complex", "enthalpy_over_the_free_reactants_at_298_K_kJ_mol": {"ωB97M-V": -219.6, "PW6B95-D3(BJ)": -211.5, "PBE0-D3(BJ)": -204.2, "r²SCAN-D4": -139.8, "range": "79.8 kJ/mol, 41% of their mean size", "signs": "agree"}, "entropy_at_298_K_J_mol_K": -107.7, "parting": ["Ru–O 2.30 Å, order 0.20"], "forming": ["C–O 1.17 Å, order 1.78"], "other_bonds_between_the_two": ["O–O 2.32 Å, order 0.22"], "charge_on_the_first_reactants_atoms_e": -0.28}]}, {"whole_spin": "quintet", "tries": 320, "path": "The lowest found, which DFT didn't confirm whole, so it has no rate. A lower one may exist.", "stages": [{"no_saddle_in_DFT": "The potential has one between the reactants' complex and the products' complex. DFT converged no saddle from it.", "electronic_energy_of_the_potentials_saddle_over_the_free_reactants_kJ_mol": {"ωB97M-V": 174.5, "PW6B95-D3(BJ)": 159.4, "PBE0-D3(BJ)": 148.3, "r²SCAN-D4": 143.5, "range": "31.0 kJ/mol, 20% of their mean size", "signs": "agree"}}]}], "run_times": ["search over shapes, conformers and spins, with the learned potential OrbMol-v2, 4 runs (2 to 6 atoms): 16 to 35 s each on 4 vCPUs (AMD EPYC).", "ωB97X-D3(BJ) relaxations and vibrations, and single points in four functionals, in PySCF, 2 runs (5 to 6 atoms): 3,253 to 4,340 s each on 16 vCPUs (AMD EPYC, Intel Xeon).", "ωB97X-D3(BJ) relaxations and vibrations, and single points in four functionals, in PySCF, 2 runs (2 to 3 atoms): 20 to 24 s each on 4 vCPUs (AMD EPYC).", "search for a reaction's path, with the learned potential OrbMol-v2, 4 runs (8 atoms): 168 to 269 s each on 16 vCPUs (AMD EPYC).", "ωB97X-D3(BJ) saddle search and vibrations, and single points in four functionals, in PySCF, 2 runs (8 atoms): 1,942 to 7,312 s each on 8 vCPUs (AMD EPYC).", "ωB97X-D3(BJ) relaxation of a complex, its vibrations, and single points in four functionals, in PySCF (8 atoms): 622 s on 8 vCPUs (AMD EPYC).", "CCSD(T) in a triple-zeta basis, and MP2 in that and a quadruple-zeta one, in PySCF, 2 runs (5 to 6 atoms): 455 to 1,692 s each on 8 vCPUs (AMD EPYC, Intel Xeon).", "CCSD(T) in a triple-zeta basis, and MP2 in that and a quadruple-zeta one, in PySCF, 2 runs (2 to 3 atoms): 6 to 12 s each on 4 vCPUs (AMD EPYC)."]}